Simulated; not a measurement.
{"series": "Interstitials diffusing along the Σ5 (001) twist boundary of Si (diamond)", "what_changes": "the moving element or its charge", "about": "These values are gathered from the members' own records, and the series may have further members that aren't given here. A pair of members is compared in the methods that have both. The methods disagree on it if two put it in opposite orders, each by more than any stated margin, and it's otherwise too close to tell if one is within that margin. Signs are counted likewise. A percentage is null where the mean size is within the margin. Agreement between methods doesn't show that they're right.", "quantities": [{"quantity": "migration barrier in the easiest direction, in eV", "methods_and_checks": ["r²SCAN forms and saddles in the DFT code, from a learned potential's search, with the other methods as single points on those structures, scaled to their own lattices. They're at 0 K, with one defect in a small periodic cell. Each migration barrier counts from the lowest state in its own cell, so a boundary that binds the mover can have a higher one than the crystal and still carry more. A migration barrier leaves out the cost of forming the defect. A charged cell has no correction for its images. DD-PBE0 is a dielectric-dependent hybrid, whose share of exact exchange, 0.085, is one over r²SCAN's electronic permittivity of the host. Too few measurements could be compared to pass or fail our migration barriers in semiconductors. The mean error of r²SCAN was 1.39 eV for 5 activation energies of guests in polycrystalline Si, two of them of one guest (51% of their size, with 4 of ours too low). A dopant's measured one includes the cost of forming the defect that carries it, which a migration barrier doesn't. Counted instead from the dopant on its site, as we did only afterwards, As's two values are 30 and 33% too low."], "members": [{"member": "H as an interstitial, at charge +1", "r²SCAN": 0.98, "HSE06": 1.0, "DD-PBE0": 0.92, "PBEsol": 0.76}, {"member": "H as an interstitial, at charge -1", "r²SCAN": 0.81, "HSE06": 0.79, "DD-PBE0": 0.75, "PBEsol": 0.72}, {"member": "H as an interstitial, at charge 0", "note": "For H as an interstitial, at the boundary: in PBEsol, its lowest form has a filled level above the crystal's conduction edge, so the defect's own charge there may not be the cell's. For H as an interstitial, at the boundary: in r²SCAN, HSE06, DD-PBE0 and PBEsol, its highest point along [310] has a filled level above the crystal's conduction edge, so the defect's own charge there may not be the cell's. The migration barrier in the easiest direction may be too high, as a route that might be lower wasn't finished.", "r²SCAN": 0.78, "HSE06": 0.77, "DD-PBE0": 0.71, "PBEsol": 0.49}, {"member": "Al as an interstitial, or on a site beside an interstitial Si atom, at charge +1", "r²SCAN": 1.54, "HSE06": 1.61, "DD-PBE0": 1.47, "PBEsol": 1.3}, {"member": "Ge as an interstitial, or on a site beside an interstitial Si atom, at charge 0", "r²SCAN": 1.65, "HSE06": 1.67, "DD-PBE0": 1.51, "PBEsol": 1.33}, {"member": "As as an interstitial, or on a site beside an interstitial Si atom, at charge 0", "note": "For As as an interstitial, or on a site beside an interstitial Si atom, at the boundary: in PBEsol, its highest point along [310] has a filled level above the crystal's conduction edge, so the defect's own charge there may not be the cell's.", "r²SCAN": 1.97, "HSE06": 2.04, "DD-PBE0": 1.91, "PBEsol": 1.78}], "agreement": {"margin": 0.05, "all methods": {"on_each_member's_sign": {"agree": 6, "disagree": 0}, "on_each_pair's_order": {"agree": 12, "disagree": 0, "too_close_to_tell": 3}}, "HSE06 against r²SCAN": {"on_each_member's_sign": {"agree": 6, "disagree": 0}, "on_each_pair's_order": {"agree": 14, "disagree": 0, "too_close_to_tell": 1}, "mean_difference": 0.025, "mean_absolute_difference_as_percent_of_the_mean_size": 2.7, "mean_absolute_difference_in_changes_between_members_as_percent_of_their_mean_size": 7.6}, "DD-PBE0 against r²SCAN": {"on_each_member's_sign": {"agree": 6, "disagree": 0}, "on_each_pair's_order": {"agree": 13, "disagree": 0, "too_close_to_tell": 2}, "mean_difference": -0.0767, "mean_absolute_difference_as_percent_of_the_mean_size": 6.0, "mean_absolute_difference_in_changes_between_members_as_percent_of_their_mean_size": 4.9}, "PBEsol against r²SCAN": {"on_each_member's_sign": {"agree": 6, "disagree": 0}, "on_each_pair's_order": {"agree": 12, "disagree": 0, "too_close_to_tell": 3}, "mean_difference": -0.225, "mean_absolute_difference_as_percent_of_the_mean_size": 17.5, "mean_absolute_difference_in_changes_between_members_as_percent_of_their_mean_size": 16.3}}}, {"quantity": "migration barrier in the easiest direction less the perfect crystal's, in eV", "methods_and_checks": ["r²SCAN forms and saddles in the DFT code, from a learned potential's search, with the other methods as single points on those structures, scaled to their own lattices. They're at 0 K, with one defect in a small periodic cell. Each migration barrier counts from the lowest state in its own cell, so a boundary that binds the mover can have a higher one than the crystal and still carry more. A migration barrier leaves out the cost of forming the defect. A charged cell has no correction for its images. DD-PBE0 is a dielectric-dependent hybrid, whose share of exact exchange, 0.085, is one over r²SCAN's electronic permittivity of the host. Too few measurements could be compared to pass or fail our migration barriers in semiconductors. The mean error of r²SCAN was 1.39 eV for 5 activation energies of guests in polycrystalline Si, two of them of one guest (51% of their size, with 4 of ours too low). A dopant's measured one includes the cost of forming the defect that carries it, which a migration barrier doesn't. Counted instead from the dopant on its site, as we did only afterwards, As's two values are 30 and 33% too low."], "members": [{"member": "H as an interstitial, at charge +1", "r²SCAN": 0.5, "HSE06": 0.5, "DD-PBE0": 0.46, "PBEsol": 0.45}, {"member": "H as an interstitial, at charge -1", "r²SCAN": 0.39, "HSE06": 0.33, "DD-PBE0": 0.33, "PBEsol": 0.37}, {"member": "H as an interstitial, at charge 0", "note": "For H as an interstitial, at the boundary: in PBEsol, its lowest form has a filled level above the crystal's conduction edge, so the defect's own charge there may not be the cell's. For H as an interstitial, at the boundary: in r²SCAN, HSE06, DD-PBE0 and PBEsol, its highest point along [310] has a filled level above the crystal's conduction edge, so the defect's own charge there may not be the cell's. For H as an interstitial, in the perfect crystal: in PBEsol, its lowest form has a filled level above the crystal's conduction edge, so the defect's own charge there may not be the cell's. For H as an interstitial, in the perfect crystal: in r²SCAN and PBEsol, its highest point in any direction has a filled level above the crystal's conduction edge, so the defect's own charge there may not be the cell's. The migration barrier in the easiest direction may be too high, as a route that might be lower wasn't finished.", "r²SCAN": 0.39, "HSE06": 0.37, "DD-PBE0": 0.32, "PBEsol": 0.26}, {"member": "Al as an interstitial, or on a site beside an interstitial Si atom, at charge +1", "note": "For Al as an interstitial, or on a site beside an interstitial Si atom, in the perfect crystal: the final single point at its highest point in any direction is magnetic, which lowers it by 0.11 eV in r²SCAN, and it wasn't relaxed in that state.", "r²SCAN": 0.34, "HSE06": 0.4, "DD-PBE0": 0.27, "PBEsol": 0.13}, {"member": "Ge as an interstitial, or on a site beside an interstitial Si atom, at charge 0", "r²SCAN": 1.19, "HSE06": 0.98, "DD-PBE0": 0.96, "PBEsol": 0.82}, {"member": "As as an interstitial, or on a site beside an interstitial Si atom, at charge 0", "note": "For As as an interstitial, or on a site beside an interstitial Si atom, at the boundary: in PBEsol, its highest point along [310] has a filled level above the crystal's conduction edge, so the defect's own charge there may not be the cell's.", "r²SCAN": 1.81, "HSE06": 1.86, "DD-PBE0": 1.7, "PBEsol": 1.54}], "agreement": {"margin": 0.05, "all methods": {"on_each_member's_sign": {"agree": 6, "disagree": 0}, "on_each_pair's_order": {"agree": 12, "disagree": 1, "too_close_to_tell": 2}}, "HSE06 against r²SCAN": {"on_each_member's_sign": {"agree": 6, "disagree": 0}, "on_each_pair's_order": {"agree": 12, "disagree": 0, "too_close_to_tell": 3}, "mean_difference": -0.03, "mean_absolute_difference_as_percent_of_the_mean_size": 8.7, "mean_absolute_difference_in_changes_between_members_as_percent_of_their_mean_size": 17.2}, "DD-PBE0 against r²SCAN": {"on_each_member's_sign": {"agree": 6, "disagree": 0}, "on_each_pair's_order": {"agree": 12, "disagree": 0, "too_close_to_tell": 3}, "mean_difference": -0.0967, "mean_absolute_difference_as_percent_of_the_mean_size": 12.6, "mean_absolute_difference_in_changes_between_members_as_percent_of_their_mean_size": 11.2}, "PBEsol against r²SCAN": {"on_each_member's_sign": {"agree": 6, "disagree": 0}, "on_each_pair's_order": {"agree": 12, "disagree": 0, "too_close_to_tell": 3}, "mean_difference": -0.175, "mean_absolute_difference_as_percent_of_the_mean_size": 22.7, "mean_absolute_difference_in_changes_between_members_as_percent_of_their_mean_size": 25.3}}}, {"quantity": "segregation energy of the lowest state, in eV (negative where it's bound)", "methods_and_checks": ["r²SCAN forms and saddles in the DFT code, from a learned potential's search, with the other methods as single points on those structures, scaled to their own lattices. They're at 0 K, with one defect in a small periodic cell. Each migration barrier counts from the lowest state in its own cell, so a boundary that binds the mover can have a higher one than the crystal and still carry more. A migration barrier leaves out the cost of forming the defect. A charged cell has no correction for its images. DD-PBE0 is a dielectric-dependent hybrid, whose share of exact exchange, 0.085, is one over r²SCAN's electronic permittivity of the host. Too few measurements could be compared to pass or fail our migration barriers in semiconductors. The mean error of r²SCAN was 1.39 eV for 5 activation energies of guests in polycrystalline Si, two of them of one guest (51% of their size, with 4 of ours too low). A dopant's measured one includes the cost of forming the defect that carries it, which a migration barrier doesn't. Counted instead from the dopant on its site, as we did only afterwards, As's two values are 30 and 33% too low."], "members": [{"member": "H as an interstitial, at charge 0", "note": "For H as an interstitial, at the boundary: in PBEsol, its lowest form has a filled level above the crystal's conduction edge, so the defect's own charge there may not be the cell's. For H as an interstitial, at the boundary: in r²SCAN, HSE06, DD-PBE0 and PBEsol, its highest point along [310] has a filled level above the crystal's conduction edge, so the defect's own charge there may not be the cell's. For H as an interstitial, in the perfect crystal: in PBEsol, its lowest form has a filled level above the crystal's conduction edge, so the defect's own charge there may not be the cell's. For H as an interstitial, in the perfect crystal: in r²SCAN and PBEsol, its highest point in any direction has a filled level above the crystal's conduction edge, so the defect's own charge there may not be the cell's. The migration barrier in the easiest direction may be too high, as a route that might be lower wasn't finished.", "r²SCAN": -0.7, "HSE06": -0.72, "DD-PBE0": -0.66, "PBEsol": -0.54}, {"member": "Ge as an interstitial, or on a site beside an interstitial Si atom, at charge 0", "r²SCAN": -1.75, "HSE06": -1.74, "DD-PBE0": -1.6, "PBEsol": -1.37}, {"member": "As as an interstitial, or on a site beside an interstitial Si atom, at charge 0", "note": "For As as an interstitial, or on a site beside an interstitial Si atom, at the boundary: in PBEsol, its highest point along [310] has a filled level above the crystal's conduction edge, so the defect's own charge there may not be the cell's.", "r²SCAN": -2.07, "HSE06": -2.12, "DD-PBE0": -1.96, "PBEsol": -1.79}], "agreement": {"margin": 0.05, "all methods": {"on_each_member's_sign": {"agree": 3, "disagree": 0}, "on_each_pair's_order": {"agree": 3, "disagree": 0}}, "HSE06 against r²SCAN": {"on_each_member's_sign": {"agree": 3, "disagree": 0}, "on_each_pair's_order": {"agree": 3, "disagree": 0}, "mean_difference": -0.02, "mean_absolute_difference_as_percent_of_the_mean_size": 1.8, "mean_absolute_difference_in_changes_between_members_as_percent_of_their_mean_size": 4.4}, "DD-PBE0 against r²SCAN": {"on_each_member's_sign": {"agree": 3, "disagree": 0}, "on_each_pair's_order": {"agree": 3, "disagree": 0}, "mean_difference": 0.1, "mean_absolute_difference_as_percent_of_the_mean_size": 6.6, "mean_absolute_difference_in_changes_between_members_as_percent_of_their_mean_size": 8.0}, "PBEsol against r²SCAN": {"on_each_member's_sign": {"agree": 3, "disagree": 0}, "on_each_pair's_order": {"agree": 3, "disagree": 0}, "mean_difference": 0.273, "mean_absolute_difference_as_percent_of_the_mean_size": 18.1, "mean_absolute_difference_in_changes_between_members_as_percent_of_their_mean_size": 16.1}}}, {"quantity": "activation energy of that mover's dilute flux in the easiest direction less the perfect crystal's, in eV (with the segregation energy counted)", "methods_and_checks": ["r²SCAN forms and saddles in the DFT code, from a learned potential's search, with the other methods as single points on those structures, scaled to their own lattices. They're at 0 K, with one defect in a small periodic cell. Each migration barrier counts from the lowest state in its own cell, so a boundary that binds the mover can have a higher one than the crystal and still carry more. A migration barrier leaves out the cost of forming the defect. A charged cell has no correction for its images. DD-PBE0 is a dielectric-dependent hybrid, whose share of exact exchange, 0.085, is one over r²SCAN's electronic permittivity of the host. Too few measurements could be compared to pass or fail our migration barriers in semiconductors. The mean error of r²SCAN was 1.39 eV for 5 activation energies of guests in polycrystalline Si, two of them of one guest (51% of their size, with 4 of ours too low). A dopant's measured one includes the cost of forming the defect that carries it, which a migration barrier doesn't. Counted instead from the dopant on its site, as we did only afterwards, As's two values are 30 and 33% too low."], "members": [{"member": "H as an interstitial, at charge 0", "note": "For H as an interstitial, at the boundary: in PBEsol, its lowest form has a filled level above the crystal's conduction edge, so the defect's own charge there may not be the cell's. For H as an interstitial, at the boundary: in r²SCAN, HSE06, DD-PBE0 and PBEsol, its highest point along [310] has a filled level above the crystal's conduction edge, so the defect's own charge there may not be the cell's. For H as an interstitial, in the perfect crystal: in PBEsol, its lowest form has a filled level above the crystal's conduction edge, so the defect's own charge there may not be the cell's. For H as an interstitial, in the perfect crystal: in r²SCAN and PBEsol, its highest point in any direction has a filled level above the crystal's conduction edge, so the defect's own charge there may not be the cell's. The migration barrier in the easiest direction may be too high, as a route that might be lower wasn't finished.", "r²SCAN": -0.31, "HSE06": -0.35, "DD-PBE0": -0.34, "PBEsol": -0.28}, {"member": "Ge as an interstitial, or on a site beside an interstitial Si atom, at charge 0", "r²SCAN": -0.55, "HSE06": -0.76, "DD-PBE0": -0.63, "PBEsol": -0.55}, {"member": "As as an interstitial, or on a site beside an interstitial Si atom, at charge 0", "note": "For As as an interstitial, or on a site beside an interstitial Si atom, at the boundary: in PBEsol, its highest point along [310] has a filled level above the crystal's conduction edge, so the defect's own charge there may not be the cell's.", "r²SCAN": -0.27, "HSE06": -0.26, "DD-PBE0": -0.26, "PBEsol": -0.25}], "agreement": {"margin": 0.05, "all methods": {"on_each_member's_sign": {"agree": 3, "disagree": 0}, "on_each_pair's_order": {"agree": 2, "disagree": 0, "too_close_to_tell": 1}}, "HSE06 against r²SCAN": {"on_each_member's_sign": {"agree": 3, "disagree": 0}, "on_each_pair's_order": {"agree": 2, "disagree": 0, "too_close_to_tell": 1}, "mean_difference": -0.08, "mean_absolute_difference_as_percent_of_the_mean_size": 23.0, "mean_absolute_difference_in_changes_between_members_as_percent_of_their_mean_size": 78.6}, "DD-PBE0 against r²SCAN": {"on_each_member's_sign": {"agree": 3, "disagree": 0}, "on_each_pair's_order": {"agree": 2, "disagree": 0, "too_close_to_tell": 1}, "mean_difference": -0.0333, "mean_absolute_difference_as_percent_of_the_mean_size": 10.6, "mean_absolute_difference_in_changes_between_members_as_percent_of_their_mean_size": 32.1}, "PBEsol against r²SCAN": {"on_each_member's_sign": {"agree": 3, "disagree": 0}, "on_each_pair's_order": {"agree": 2, "disagree": 0, "too_close_to_tell": 1}, "mean_difference": 0.0167, "mean_absolute_difference_as_percent_of_the_mean_size": 4.4, "mean_absolute_difference_in_changes_between_members_as_percent_of_their_mean_size": 10.7}}}]}